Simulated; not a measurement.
{"property": "segregation of a dopant, solute or vacancy to a planar fault", "host": "IrAl", "host_structure": "B2", "fault": "antiphase boundary on (1 1 0), with a shift of 1/2[1 -1 1]", "guest": "Al on a site of Ir", "series": ["Guests on sites of Ir at the antiphase boundary on (1 1 0), with a shift of 1/2[1 -1 1] in B2 IrAl"], "definition": "A segregation energy is that of the cell with the guest at a site, less that with it at the reference, 11.7 Å from the fault's middle. A negative one means that the fault binds the guest. As the clean fault relaxed, its two sides moved 0.7 Å sideways from the ideal structure's.", "method": "r²SCAN, with plane waves and PAW, in a fixed periodic cell of 132 sites, in which the faults lie 23 Å apart and the guest 8.5 Å from its images. The learned potential PET-MAD, which knows no charge, relaxed 15 starts, with the guest or its neighbours pushed off each site. r²SCAN relaxed every atom, from each ideal site, keeping each start's symmetry. The plane waves faded out smoothly about a cutoff of 570 eV, with Gaussian smearing of 0.2 eV, and energies are taken to zero width. It was relaxed on 3×3×1 k-points, and its energy is on 9×8×2. The DFT code's search for lower electronic states ran on each final structure, on the coarser mesh, and included magnetic ones. PBEsol and RPBE repeated the main sites as single points on r²SCAN's structures, at 330 and 330 eV. The structures were scaled by 0.999 for PBEsol and 1.013 for RPBE, which brings the pure host to that functional's own volume. There is no spin–orbit coupling, and no vibration or temperature. Neighbours are listed out to 3.16 Å, or to 1.22 times the nearest one's distance if that is more.", "known_errors": "These segregation energies haven't been checked against measurements. Wider or longer cells, or denser k-meshes, moved the energies of ten substitutional solutes in nonmagnetic elemental metals by 0.005 eV (5%) on average, and at most by 0.02. Larger cells weren't tried in compounds. A search with three times the starts and no symmetry changed one of 13 cases drawn at random, none of them an interstitial, by over 0.01 eV. That was Ni in TiN, by 0.06, which can leave its site in several directions. A metal's expansion is an estimate, corrected by the finer mesh's stress and a guessed stiffness, and can differ by 0.05 Å from its relaxed structure's.", "segregation_energy_on_the_site_nearest_the_fault's_middle_eV": {"r2SCAN": -0.971, "PBEsol": -0.941, "RPBE": -0.908}, "agreement": "The methods agree on the sign. They span 0.063, or 7% of their mean size.", "sites": [{"height_ang": 1.15, "segregation_energy_eV": {"r2SCAN": -0.971, "PBEsol": -0.941, "RPBE": -0.908}, "r2SCAN": {"without_the_guest": {"neighbours_ang": "2 Al at 2.535, 1 Al at 2.554, 2 Al at 2.563, 2 Al at 2.625, 1 Ir at 2.917, 4 Ir at 2.994, 1 Ir at 3.076", "bader_charge_e": -2.39}, "neighbours_ang": "2 Al at 2.641, 1 Al at 2.675, 2 Ir at 2.718, 2 Al at 2.742, 2 Al at 2.795, 1 Ir at 2.885, 1 Ir at 2.891, 1 Ir at 2.951, 1 Ir at 3.086", "move_off_the_site_ang": 0.25, "bader_charge_e": 1.49, "segregation_on_the_coarser_mesh_eV": -1.035}}, {"height_ang": 3.26, "segregation_energy_eV": {"r2SCAN": -0.188, "PBEsol": -0.186, "RPBE": -0.197}, "r2SCAN": {"without_the_guest": {"neighbours_ang": "2 Al at 2.547, 2 Al at 2.590, 2 Al at 2.597, 2 Al at 2.670, 1 Ir at 2.917, 1 Ir at 2.967, 3 Ir at 2.994, 1 Ir at 3.076", "bader_charge_e": -2.28}, "neighbours_ang": "2 Al at 2.643, 2 Al at 2.651, 2 Al at 2.663, 1 Ir at 2.668, 2 Al at 2.712, 1 Ir at 2.892, 2 Ir at 2.942, 1 Ir at 3.076, 1 Ir at 3.085", "move_off_the_site_ang": 0.19, "bader_charge_e": 1.58, "segregation_on_the_coarser_mesh_eV": -0.209}}, {"height_ang": 5.36, "segregation_energy_eV": {"r2SCAN": -0.036}, "r2SCAN": {"without_the_guest": {"neighbours_ang": "2 Al at 2.567, 4 Al at 2.593, 2 Al at 2.641, 1 Ir at 2.967, 1 Ir at 2.980, 4 Ir at 2.994", "bader_charge_e": -2.27}, "neighbours_ang": "2 Al at 2.633, 2 Al at 2.641, 2 Al at 2.647, 2 Al at 2.683, 1 Ir at 2.811, 1 Ir at 2.858, 2 Ir at 2.939, 2 Ir at 3.043", "move_off_the_site_ang": 0.12, "bader_charge_e": 1.62, "segregation_on_the_coarser_mesh_eV": -0.028}}, {"height_ang": 9.58, "segregation_energy_eV": {"r2SCAN": -0.002}, "r2SCAN": {"without_the_guest": {"neighbours_ang": "4 Al at 2.590, 2 Al at 2.593, 2 Al at 2.604, 2 Ir at 2.986, 4 Ir at 2.993", "bader_charge_e": -2.31}, "neighbours_ang": "6 Al at 2.639, 2 Al at 2.652, 1 Ir at 2.915, 1 Ir at 2.924, 2 Ir at 2.939, 2 Ir at 2.970", "move_off_the_site_ang": 0.03, "bader_charge_e": 1.58, "segregation_on_the_coarser_mesh_eV": 0.001}}, {"height_ang": 11.69, "role": "the reference", "stands_at_eV": 0.0, "r2SCAN": {"without_the_guest": {"neighbours_ang": "8 Al at 2.594, 2 Ir at 2.987, 4 Ir at 2.993", "bader_charge_e": -2.31}, "neighbours_ang": "6 Al at 2.641, 2 Al at 2.645, 4 Ir at 2.942, 2 Ir at 2.947", "move_off_the_site_ang": 0.0, "bader_charge_e": 1.58}}], "relaxation_volume_at_the_reference_from_the_cell's_pressure_r2SCAN_ang3": 2.4, "clean_fault_r2SCAN": {"energy_mJ_per_m2": 576, "expansion_along_the_normal_ang": 0.19, "volume_for_each_site_ang3": 13.52}, "perfect_crystal_r2SCAN": {"space_group": "Pm-3m (221)", "unstrained_cell_to_which_the_indices_refer": {"a_ang": 2.994, "b_ang": 2.994, "c_ang": 2.994, "alpha": 90.0, "beta": 90.0, "gamma": 90.0}, "bulk_modulus_at_fixed_shape_and_sites_GPa": 250}, "structures_r2SCAN": {"about": "The atoms are those nearest the guest, in Å from it, with z along the fault's normal.", "cell_ang": [[0.0, 8.467, 0.0], [-8.981, 0.0, 0.0], [-1.497, 0.723, 23.471]], "at_a_height_of_1.15_ang": ["Al 0.000 0.000 0.000", "Al -1.602 -2.098 0.091", "Al 1.603 -2.098 0.090", "Al -0.002 1.369 -2.298", "Ir 1.479 -0.805 -2.130", "Ir -1.483 -0.805 -2.131", "Al -1.523 0.077 2.279", "Al 1.525 0.077 2.279", "Al -1.555 2.320 0.099", "Al 1.557 2.320 0.099", "Ir -2.872 0.178 0.209", "Ir 2.878 0.178 0.210", "Ir 0.001 -1.971 2.196", "Ir 0.001 2.140 2.223", "Al -0.001 -2.917 -2.103", "Al 2.993 1.309 -2.104", "Al -2.993 1.310 -2.104", "Ir 0.003 -4.074 0.180", "Ir -3.001 -2.042 2.299", "Ir 3.002 -2.041 2.298", "Al -0.001 -0.741 -4.239", "Ir 1.491 3.391 -2.218", "Ir -1.495 3.392 -2.219", "Ir -2.992 2.187 2.298", "Ir 2.994 2.187 2.298", "Ir 0.000 0.058 4.381", "Al 3.017 -2.933 -2.128", "Al -3.018 -2.933 -2.128", "Ir 1.513 1.367 -4.339", "Ir -1.515 1.366 -4.340"], "at_the_reference": ["Al 0.000 0.000 0.000", "Al -1.524 2.156 0.000", "Al -1.524 -2.155 0.000", "Al 1.524 2.155 0.000", "Al 1.524 -2.156 0.000", "Al -1.523 0.003 -2.161", "Al 1.523 -0.003 2.161", "Al -1.524 -0.003 2.161", "Al 1.524 0.003 -2.161", "Ir 2.940 0.000 0.000", "Ir -2.940 0.000 0.000", "Ir 0.000 -2.083 -2.080", "Ir 0.000 2.083 2.080", "Ir 0.001 2.087 -2.081", "Ir -0.001 -2.087 2.081", "Ir 0.001 0.006 -4.227", "Ir -0.001 -0.006 4.227", "Ir 0.000 -4.234 0.000", "Ir 2.998 2.118 2.117", "Ir -2.998 -2.118 -2.117", "Ir -2.999 2.118 2.117", "Ir 2.999 -2.118 -2.117", "Ir -2.998 2.124 -2.118", "Ir 2.998 -2.124 2.118", "Ir -3.000 -2.123 2.118", "Ir 3.000 2.123 -2.118"]}, "run_times": ["r²SCAN relaxation of the perfect crystal, in the DFT code (2 atoms): 17 s on 8 vCPUs (AMD EPYC).", "a search of a boundary's structures on the learned potential PET-MAD (22 atoms): 32 s on 16 vCPUs (AMD EPYC).", "r²SCAN relaxation of a fault, with single points of it and of the perfect crystal, in the DFT code (22 atoms): 722 s on 16 vCPUs (AMD EPYC).", "a search of a guest's sites and forms on the learned potential PET-MAD (132 atoms): 47 s on 16 vCPUs (Intel Xeon).", "r²SCAN runs of the wide cell without a guest, in the DFT code, 2 runs (132 atoms): 447 to 1,190 s each on 16 vCPUs (Intel Xeon).", "r²SCAN relaxation and single point of a guest at one site, in the DFT code, 4 runs (132 atoms): 1,522 to 2,197 s each on 32 vCPUs (AMD EPYC 9755, Intel Xeon).", "r²SCAN relaxation and single point of a guest at one site, in the DFT code (132 atoms): 4,006 s on 16 vCPUs (Intel Xeon).", "PBEsol search for the perfect crystal's volume, in the DFT code (2 atoms): 5 s on 8 vCPUs (AMD EPYC).", "PBEsol single points on r²SCAN's structures, in the DFT code, 3 runs (132 atoms): 550 to 1,200 s each on 16 vCPUs (AMD EPYC 9755, Intel Xeon, Intel Xeon 6975P-C).", "RPBE search for the perfect crystal's volume, in the DFT code (2 atoms): 6 s on 8 vCPUs (AMD EPYC).", "RPBE single points on r²SCAN's structures, in the DFT code, 3 runs (132 atoms): 583 to 706 s each on 16 vCPUs (Intel Xeon 6975P-C)."]}